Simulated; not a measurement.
{"property": "local vibrational modes of a defect", "host": "monoclinic ZrO₂", "formula": "ZrO2", "defect": "C on a site of O paired with N on a site of O", "symbol": "C_O–N_O", "charge": "+3", "space_group_of_the_host": "P2_1/c", "series": ["Local modes of C on a site of O paired with another defect, in monoclinic ZrO₂", "Local modes of C_O–N_O in monoclinic ZrO₂, by charge", "Local modes of C_O–N_O(+3) across hosts"], "method": "Every value is calculated by DFT, and not measured, in the plane-wave PAW program VASP 6.6.1, and is in the meta-GGA r²SCAN unless it's under another method's name. The cell has 72 sites, on the lattice of r²SCAN in our DFT code, with one mean-value k-point, a cutoff of 500 eV and the PAW files C_GW_new, N_GW_new, O_GW_new and Zr_sv_GW. Its charge has a uniform background, and its forces no correction for that. Each run began with a rough one in PBEsol, from neutral atoms, whose mismatch in charge can set off a BRMIX warning there. The form and spin that it starts from were the lowest at this charge in HSE06, in a search of many sites, shapes and spins in our DFT code, on an earlier build, in which this charge is stable for some Fermi levels. That leaves out states whose carrier spreads into the host's bands. Such a search misses a lower form in about 4% of cases. r²SCAN relaxed that start, and moved each light atom (N#2 and C#1) by ±0.02 Å along three axes. The other force constants began as the perfect supercell's in r²SCAN, with guessed springs for new bonds. Those that a local mode needs were then calculated, by further moves along it, until at least 95% of it lay along calculated moves. That analysis is by our own code. To compare methods, the screened hybrid HSE06 and the GGAs PBEsol and RPBE were each set to relax the defect in that cell, and to move it there along the highest of those modes, up to three (only the highest of a degenerate set), allowing for a small change in their shape. All keep that one lattice. Each method's own would change its values. There is no dispersion term, spin–orbit coupling, temperature or zero-point expansion of the lattice.", "lab_check": "For modes of heavier atoms, r²SCAN passed a check against 45 measured lines in semiconductors, with none in an oxide. It found no mode for one. Its harmonic values of the rest were 2.0% off on average and 9% at worst, and its changes between defects in one host were 8% off, with the right sign in 269 of the 270 that were over 3%. HSE06 was about 2% off, and PBEsol and RPBE 3 to 4% too low. Over both H and heavier atoms, 45 isotope shifts were 4.6% off. Most of the measured lines were read in abstracts, reviews and tables, and no mode in a gap of the host's bands was among them.", "known_error": "In 95 defects in oxides, nitrides and other crystals with wide gaps, a cell of about twice this size changed local modes by 0.5% on average and 2.6% at most, but for one that relaxed otherwise. A 2×2×2 k-mesh changed those of about 120 defects by 0.2% on average and 3% at most. Harder PAW files at 950 eV changed 115 defects' modes by 0.5% on average and 7% at most. Moving every atom changed three defects' by at most 0.2%. A mode near a band's edge can count as local in one cell and not in another, and one can be missed if it's weakly localised, above all in a gap, or if it lies mostly on a displaced neighbour. Under 1,000 cm⁻¹ HSE06's values, which come from its forces, are now and then rough. ", "definitions": "A local mode here lies outside the perfect crystal's phonon bands (over 1% above their top, or in a gap and 2.5% clear of them), and has at least 30% of its kinetic energy on the light atoms and their neighbours. The defect's other atoms may have modes of their own, which are given apart, and only where they were calculated and lie over 2% above the bands. The point group is that of the atoms within about 3 Å of the defect, to 0.05 Å. Modes that it makes degenerate are given as one, at their mean, since the cell's shape and its k-points can split them, and can lower the point group too. Wavenumbers are harmonic unless they're called anharmonic, and are for each element's commonest isotope. Whether a mode shows in infrared absorption or Raman scattering isn't calculated. A light atom's force constants and own wavenumbers are with every other atom held, along its three principal axes, and aren't lines of a spectrum. Its quartiles are those of the wavenumbers among which its kinetic energy along that axis is shared once all atoms move. Inside the host's bands these are rough, since they rest mostly on the perfect crystal's force constants, and are no sharp lines. A small v is a vacancy.", "notes": ["In its shape's description a list of an atom's neighbours stops at twelve, so more can lie within its range of lengths."], "structure_in_r²SCAN": {"shape": "One C lies between the sites, with 1 N at 1.18 Å, 4 Zr at 2.46 to 3.03 Å and 6 O at 2.46 to 3.03 Å. One N lies 0.89 Å from a 3-fold site of O, with 1 C at 1.18 Å, 4 Zr at 2.39 to 3.03 Å and 7 O at 2.59 to 2.99 Å. A 3-fold site of O is empty, 1.16 Å from the C and 2.23 Å from the N. Those two atoms are 1.18 Å apart.", "point_group": "C1", "atoms_Å": {"C#1": "0.000 0.000 0.000", "N#2": "-0.008 1.151 -0.243", "Zr#3": "2.261 0.661 -0.808", "Zr#4": "-1.126 3.302 -0.150", "Zr#5": "-1.223 -2.110 -0.286", "Zr#6": "-0.665 0.919 -2.963"}, "largest_force_left_eV/Å": 0.005}, "electrons_in_r²SCAN": {"net_spin_μB": 0, "least_gap_within_one_spin_at_the_k_point_eV": 3.21, "energies_of_other_net_spins_above_it_unrelaxed_eV": {"2 μB": 3.46}}, "top_of_the_host's_phonon_bands_in_r²SCAN": "806 cm⁻¹, from the force constants of a perfect cell of 144 sites. Those lack the long-range field of the longest longitudinal optical waves, which may lie higher, or in a gap. Without that field a gap among the optical bands can also close, and a mode in it then isn't listed.", "local_modes": [{"r²SCAN_wavenumber_cm⁻¹": 2083, "degeneracy": 1, "lies": "158% above the host's phonon bands", "motion": "It mainly stretches N#2–C#1.", "shares_of_its_kinetic_energy": {"C#1": 0.54, "N#2": 0.46}, "moves_for_a_longest_of_1": {"C#1": "0.02 -0.98 0.20", "N#2": "-0.02 0.83 -0.17"}, "changes_of_bonds_with_those_moves": {"C#1–N#2": 1.85, "N#2–Zr#3": 0.15, "N#2–Zr#4": -0.74, "C#1–Zr#5": -0.81, "C#1–Zr#3": 0.31}, "isotopes_in_r²SCAN": [{"change": "¹⁵N in place of ¹⁴N at N#2", "wavenumber_cm⁻¹": 2051, "shift_cm⁻¹": -31.8}, {"change": "¹³C in place of ¹²C at C#1", "wavenumber_cm⁻¹": 2039, "shift_cm⁻¹": -44.2}], "by_method_cm⁻¹": {"r²SCAN": 2083, "HSE06": 2151, "PBEsol": 2013, "RPBE": 2017}, "methods'_range_as_%_of_their_mean": 6.7}], "light_atoms_in_r²SCAN": [{"atom": "N#2", "neighbours_Å": {"C#1": 1.177, "Zr#3": 2.389, "Zr#4": 2.425, "Zr#6": 2.808}, "principal_axes": [{"axis": "0.02 -0.98 0.19", "force_constant_eV/Å²": 104.1, "own_wavenumber_cm⁻¹": 1422, "quartiles_cm⁻¹": [270, 360, 2080]}, {"axis": "0.96 -0.04 -0.29", "force_constant_eV/Å²": 7.36, "own_wavenumber_cm⁻¹": 378, "quartiles_cm⁻¹": [340, 370, 390]}, {"axis": "0.29 0.19 0.94", "force_constant_eV/Å²": 6.23, "own_wavenumber_cm⁻¹": 348, "quartiles_cm⁻¹": [210, 350, 410]}]}, {"atom": "C#1", "neighbours_Å": {"N#2": 1.177, "Zr#5": 2.456, "Zr#3": 2.491}, "principal_axes": [{"axis": "0.01 -0.98 0.20", "force_constant_eV/Å²": 105.9, "own_wavenumber_cm⁻¹": 1549, "quartiles_cm⁻¹": [290, 2080, 2080]}, {"axis": "0.89 -0.08 -0.45", "force_constant_eV/Å²": 8.27, "own_wavenumber_cm⁻¹": 433, "quartiles_cm⁻¹": [430, 440, 460]}, {"axis": "0.46 0.18 0.87", "force_constant_eV/Å²": 4.14, "own_wavenumber_cm⁻¹": 306, "quartiles_cm⁻¹": [200, 320, 360]}]}], "bonds_by_method_Å": {"C#1–N#2": {"r²SCAN": 1.177, "HSE06": 1.171, "PBEsol": 1.189, "RPBE": 1.189}}, "host_crystal": {"primitive_cell_Å": ["5.1534 0.0000 -0.0098", "0.0000 5.2249 0.0000", "-0.8617 0.0000 5.2606"], "supercell_matrices": {"72 sites": [[-1, 1, 1], [-1, -1, 1], [1, 0, 2]]}}, "run_times": ["r²SCAN relaxation, force constants and local modes, in VASP, in the small cell (72 atoms): 1,849 s on 16 vCPUs (AMD EPYC).", "HSE06 relaxation and displacements, in VASP, in the small cell (72 atoms): 3,441 s on 32 vCPUs (AMD EPYC).", "PBEsol relaxation and displacements, in VASP, in the small cell (72 atoms): 499 s on 16 vCPUs (AMD EPYC).", "RPBE relaxation and displacements, in VASP, in the small cell (72 atoms): 372 s on 16 vCPUs (AMD EPYC).", "r²SCAN single point at another spin, in VASP, in the small cell (72 atoms): 252 s on 16 vCPUs (AMD EPYC)."]}